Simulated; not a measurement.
{"formula": "Ba4Ga2Te2S5", "space_group": "P4/mbm", "property": "lattice thermal conductivity", "of": {"temperature_K": 300}, "method": {"name": "the phonons' Boltzmann equation with three-phonon, four-phonon and isotope scattering, and wave-like tunnelling between branches, on forces from r²SCAN+rVV10", "program": "The DFT code, phono3py 4.13 and FourPhonon 1.3, with our own scripts for the force constants", "known_error": "In our test of r²SCAN near 300 K on 44 crystals that are bonded in three dimensions, it lay typically 13% above single crystals' measured values and 50% above polycrystals', and one in ten was off by a factor of 2."}, "notes": ["Te and S are ordered here on sites with like surroundings, over which a real sample may mix them at random. The conductivity is the ordered model's. Scattering by disorder is left out, so the disordered alloy's may be several times lower, above all where it mixes unlike masses.", "The conductivity is a mean over directions, for the perfect lattice as it is at 0 K, whether or not that survives to this temperature.", "The force constants were fitted to the forces in 54 randomly displaced supercells, with Born charges found by perturbation theory with r²SCAN.", "The strongest bonds set the cubic forces' share, which says little of a loosely held atom.", "The carriers' medians are weighted by the heat that each mode carries, and that of the free path needn't be the product of the other two. These medians follow whichever modes still carry the heat, so more scattering can raise them.", "Branches are counted from the lowest at each wavevector.", "The phonons' mesh has 245 wavevectors, and a listed mode's share of the heat is that of all its equivalent wavevectors together. The modes nearest Γ also stand for the longer waves that the mesh misses, so their shares, and those of the lowest frequencies, depend on the mesh.", "Tunnelling between branches is in the conductivity, and is left out of the shares of the heat and of the medians.", "An element's sites are numbered in the order in which the structure lists them.", "Wavevectors q are in the reciprocal axes of the conventional cell.", "The values leave out spin–orbit coupling.", "The remaining notes are on the crystal's structure and ground state.", "The gap in r²SCAN+rVV10 is typically 20 to 30% too narrow, by our tests.", "With spin–orbit coupling a gap in r²SCAN+rVV10 is usually too narrow, so it needn't be nearer the real one than the gap without."], "structure": {"cell": {"a": 8.311, "c": 10.62}, "sites": [["Ba", "4e", 0, 0, 0.2918], ["Ba", "4g", 0.1596, 0.6596, 0], ["Ga", "4f", 0, 0.5, 0.3371], ["Te", "4h", 0.1717, 0.6717, 0.5], ["S", "2a", 0, 0, 0], ["S", "8k", 0.35, 0.85, 0.2037]], "relaxed_in": "r²SCAN+rVV10", "starting_structure": "a guess, made by putting other elements into another crystal's structure, and relaxing or resizing it with learned potentials"}, "values": {"conductivity_W_per_m_K": 1.9, "conductivity_by_axis_W_per_m_K": {"a": 1.8, "b": 1.8, "c": 2.2}, "isotopically_pure_conductivity_W_per_m_K": 1.9, "conductivity_in_100_nm_grains_W_per_m_K": 1.3, "conductivity_by_axis_within_one_100_nm_grain_W_per_m_K": {"a": 1.2, "b": 1.2, "c": 1.4}, "frequency_below_which_heat_is_carried_in_100_nm_grains_cm-1": {"50%": 44, "90%": 93}, "percent_of_heat_by_the_lowest_three_branches_in_100_nm_grains": 64, "lattice_thermal_diffusivity_mm2_per_s": 1.4, "isochoric_heat_capacity_MJ_per_m3_K": 1.39, "heat_carriers": {"median_free_path_nm": 36, "median_speed_km_per_s": 2.1, "median_lifetime_ps": 14, "percent_of_heat_capacity_that_carries_half_the_heat": 0.75}, "frequency_below_which_heat_is_carried_cm-1": {"50%": 33, "90%": 74}, "percent_of_heat_by_frequency_cm-1": {"0 to 20": 17, "20 to 30": 22, "30 to 40": 21, "40 to 50": 14, "50 to 60": 12, "60 to 70": 3, "70 to 80": 2, "80 to 90": 2, "90 to 100": 3, "over 100": 5}, "percent_of_heat_by_branch": {"1": 21, "2": 24, "3": 30, "4": 5, "5": 6, "6": 1, "7 to 78": 14}, "modes_that_carry_the_most_heat": [{"branch": 3, "at": "q = (0, 0, 1/5)", "equivalent_wavevectors": 2, "frequency_cm-1": 26, "speed_km_per_s": 4.1, "lifetime_ps": 72, "percent_of_heat": 6.2}, {"branch": 3, "at": "q = (1/7, 0, 0)", "equivalent_wavevectors": 4, "frequency_cm-1": 21, "speed_km_per_s": 3.6, "lifetime_ps": 42, "percent_of_heat": 4.9}, {"branch": 2, "at": "q = (1/7, 0, 0)", "equivalent_wavevectors": 4, "frequency_cm-1": 13, "speed_km_per_s": 2.3, "lifetime_ps": 99, "percent_of_heat": 4.7}, {"branch": 3, "at": "q = (1/7, 0, 1/5)", "equivalent_wavevectors": 8, "frequency_cm-1": 33, "speed_km_per_s": 3.7, "lifetime_ps": 19, "percent_of_heat": 4.3}, {"branch": 1, "at": "q = (1/7, 0, 1/5)", "equivalent_wavevectors": 8, "frequency_cm-1": 19, "speed_km_per_s": 2.2, "lifetime_ps": 48, "percent_of_heat": 3.8}, {"branch": 2, "at": "q = (1/7, 1/7, 1/5)", "equivalent_wavevectors": 8, "frequency_cm-1": 23, "speed_km_per_s": 2.1, "lifetime_ps": 44, "percent_of_heat": 3.0}, {"branch": 3, "at": "q = (1/7, 1/7, 0)", "equivalent_wavevectors": 4, "frequency_cm-1": 31, "speed_km_per_s": 3.5, "lifetime_ps": 30, "percent_of_heat": 2.9}, {"branch": 2, "at": "q = (1/7, 0, 1/5)", "equivalent_wavevectors": 8, "frequency_cm-1": 20, "speed_km_per_s": 2.2, "lifetime_ps": 28, "percent_of_heat": 2.3}], "heat_capacity_weighted_anharmonic_linewidth_percent_of_frequency": 1.9, "cubic_forces_at_classical_thermal_displacements_percent_of_harmonic": 19, "four_phonon_percent_of_heat_carrying_phonons_scattering": 5, "tunnelling_percent_of_conductivity": 7}, "ground_state": {"method": "r²SCAN+rVV10", "program": "dft", "energy_above_hull_meV_per_atom": 0, "magnetic_order": "none"}, "notes_on_the_results": {"notes": ["The conductivity would be 5% higher without four-phonon scattering, and unchanged in the relaxation-time approximation.", "Our own correction for the longest sound waves, which phono3py's mesh samples poorly, gives 15% of the conductivity.", "The grains' walls are taken to scatter every phonon. The conductivity in grains includes 0.13 W/(m K) of tunnelling, which was calculated again with the walls' scattering added to the modes' widths. The values by axis within one grain include tunnelling.", "Tunnelling isn't calculated again for the mean values without four-phonon scattering and with one isotope of each element, but is held at 0.13 W/(m K).", "By the fitted force constants, the lowest optical mode at Γ is 57 cm⁻¹, moving the atoms mostly perpendicular to c, with 45% of its kinetic energy on Ba (36% on Ba1), 30% on Te and 20% on Ga; and the lowest mode of the waves that double the cell, at Z, is 31 cm⁻¹, moving the atoms mostly perpendicular to c, with 72% of its kinetic energy on Ba (41% on Ba2 and 32% on Ba1) and 17% on S (13% on S2). Under 40 cm⁻¹ the fit can be off by tens of cm⁻¹, and can hide a weak instability. A mode can be low because its atoms are heavy, so these shares needn't show which atom is held most loosely.", "A separate calculation of its harmonic spectrum, by frozen waves, found no imaginary mode at its own wavevectors."]}, "run_times": {"this_property": ["Drawing of randomly displaced supercells: 1 s on 4 vCPUs (AMD EPYC).", "r²SCAN+rVV10 single point, 58 runs: from 12 s (104 atoms, 2 k-points) to 1.8 min (130 atoms, 2×2×2 k-mesh) on 16 vCPUs (AMD EPYC), summing to 30 min.", "r²SCAN DFPT permittivity and Born charges with their ground state (26 atoms, 36 k-points, further k-points of its own for the field's response): 34 s on 16 vCPUs (AMD EPYC).", "phono3py and FourPhonon, phonon Boltzmann transport with three-phonon scattering and randomly sampled four-phonon processes, after a fit of force constants to given forces (26 atoms, 245 three-phonon q-points): 4.2 min on 16 vCPUs (AMD EPYC).", "Together these used 9.4 vCPU-hours."]}}